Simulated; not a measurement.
{"series": "Adsorption of HfCl4 on hydroxylated Al₂O₃", "what_changes": "its form and face", "about": "These values are gathered from the members' own records, and the series may have further members that aren't given here. A pair of members is compared in the methods that have both. The methods disagree on it if two put it in opposite orders, each by more than any stated margin, and it's otherwise too close to tell if one is within that margin. Signs are counted likewise. A percentage is null where the mean size is within the margin. Agreement between methods doesn't show that they're right.", "quantities": [{"quantity": "adsorption energy, in eV", "methods_and_checks": ["Plane-wave PAW DFT, with one adsorbate in a periodic slab's cell. A learned potential proposed the poses, r²SCAN+rVV10 relaxed the best, and the other functionals took its lowest structure, which they relaxed again on metals and left as it was elsewhere, so another form may be lower in them. Each value is for the lowest structure found in which the adsorbate stays whole, counted from the clean slab and the free adsorbate, and is negative for binding. A member that reacted in every start, or in effect in its lowest structure, is missing. Reactions weren't searched for and no barrier was calculated, so a member with no remark on a lower product may be only metastable too. Members can also differ in their cell, as each one's coverage shows, and unlike surfaces in their slab's thickness and in how fully they're ended."], "members": [{"member": "hydroxylated α-Al₂O₃(0001), with 15.3 bridging OH per nm²", "note": "0.7 per nm²; Hf bonded to the surface's O at 2.20 Å, hydrogen-bonded; its class is unchecked against measurements", "r²SCAN+rVV10": -2.66, "rev-vdW-DF2": -2.36, "RPBE-D3": -2.19, "HSE06-D3": -2.93, "ωB97M-V": -2.86}, {"member": "hydroxylated α-Al₂O₃(1-102), with 4.1 terminal OH and 4.1 bridging OH per nm²", "note": "0.8 per nm²; Hf bonded to the surface's O at 2.18 Å, hydrogen-bonded, with 1 Al–O and 1 O–H bonds of the slab opened; counted from a metastable form of the clean slab; its class is unchecked against measurements", "r²SCAN+rVV10": -3.79, "rev-vdW-DF2": -3.19, "RPBE-D3": -2.94, "HSE06-D3": -4.1, "ωB97M-V": -3.99}, {"member": "amorphous Al₂O₃ with 7.2 OH per nm²", "note": "0.9 per nm²; Hf bonded to the surface's O at 2.19 Å, hydrogen-bonded, with 1 O–H bond of the slab opened; counted from a metastable form of the clean slab; its class is unchecked against measurements", "r²SCAN+rVV10": -2.61, "rev-vdW-DF2": -2.15, "RPBE-D3": -1.84, "HSE06-D3": -2.77, "ωB97M-V": -2.84}], "agreement": {"margin": 0.05, "all methods": {"on_each_member's_sign": {"agree": 3, "disagree": 0}, "on_each_pair's_order": {"agree": 2, "disagree": 0, "too_close_to_tell": 1}}, "rev-vdW-DF2 against r²SCAN+rVV10": {"on_each_member's_sign": {"agree": 3, "disagree": 0}, "on_each_pair's_order": {"agree": 2, "disagree": 0, "too_close_to_tell": 1}, "mean_difference": 0.453, "mean_absolute_difference_as_percent_of_the_mean_size": 15.0, "mean_absolute_difference_in_changes_between_members_as_percent_of_their_mean_size": 25.4}, "RPBE-D3 against r²SCAN+rVV10": {"on_each_member's_sign": {"agree": 3, "disagree": 0}, "on_each_pair's_order": {"agree": 2, "disagree": 0, "too_close_to_tell": 1}, "mean_difference": 0.697, "mean_absolute_difference_as_percent_of_the_mean_size": 23.1, "mean_absolute_difference_in_changes_between_members_as_percent_of_their_mean_size": 32.2}, "HSE06-D3 against r²SCAN+rVV10": {"on_each_member's_sign": {"agree": 3, "disagree": 0}, "on_each_pair's_order": {"agree": 2, "disagree": 0, "too_close_to_tell": 1}, "mean_difference": -0.247, "mean_absolute_difference_as_percent_of_the_mean_size": 8.2, "mean_absolute_difference_in_changes_between_members_as_percent_of_their_mean_size": 12.7}, "ωB97M-V against r²SCAN+rVV10": {"on_each_member's_sign": {"agree": 3, "disagree": 0}, "on_each_pair's_order": {"agree": 2, "disagree": 0, "too_close_to_tell": 1}, "mean_difference": -0.21, "mean_absolute_difference_as_percent_of_the_mean_size": 7.0, "mean_absolute_difference_in_changes_between_members_as_percent_of_their_mean_size": 2.5}}}]}